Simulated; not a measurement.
{"subject": "Diffusion of O along the coincidence interface of Cu(111) with β-Si3N4(0001)", "series": ["Solutes and the host's own atoms diffusing along the coincidence interface of Cu(111) with β-Si3N4(0001), in which the moving element changes", "Diffusion of O along interfaces of Cu (fcc), in which the liner or cap changes"], "method": "Plane-wave PAW r²SCAN, at a cutoff of 540 eV, with no spin–orbit coupling, zero-point energy, tunnelling or entropy. The periodic cell has 116 sites and one defect, 7.6 Å from its images. Its size is fixed, as are the atoms at its second interface, 14.0 Å away through the Cu and 11.9 Å on the other side. The perfect crystal's cell has 108 sites, and meshes that are about as dense. A learned potential proposed the defect's forms and the hops between them, some of several atoms at once, from 4.5 Å into the Cu, where heights are negative, to 1.0 Å beyond the interface. The guest wasn't tried on the sites of the Si3N4 or inside that, where it may lie lower. An optimiser of ours then relaxed on r²SCAN's forces the forms that might be lowest, and the forms and saddles of the lowest routes, aiming at 0.03 eV/Å, on 6 k-points and with a Gaussian smearing of 0.25 eV. Those runs had no spin. Hops in which atoms pass from site to site in a ring round the cell were left out. Each relaxed hop was traced from end to end, in steps that move no atom by more than about 1 Å, so a short one may have no points but its ends and its top. No frequencies were calculated. Each energy is a single point on 42 k-points, with a search for lower electronic states, extrapolated from a smearing of 0.15 eV. There the program solves a few k-points and interpolates to the rest, and the search's trials take a coarser mesh. The other methods are such single points on r²SCAN's deciding structures, on 42 k-points, scaled to their own volume of Cu: PBEsol (510 eV, lengths × 0.9964) and RPBE (510 eV, lengths × 1.0269). Lengths, charges and moments are r²SCAN's. A route is a chain of hops that carries O on without end, at least partly along the named direction, and its migration barrier is its highest point over that defect's lowest form. Each activation energy counts from the lowest state in its own cell, so where the interface binds the mover it can have a higher one than the crystal and still carry more. An activation energy adds the cost of forming that defect from the lowest state of O in the same cell, with the host's atoms taken from or given to the perfect crystal. O was made to travel only as an interstitial.", "known_errors": "In random cases without a gap, a second search, twice as hard and on another potential, changed the easiest direction's value by 0.03 eV on average (2% of the mean value), and by over 0.1 eV in 4 of 32, and the other direction's by 0.02 eV on average (1% of the mean value), and by over 0.1 eV in 3 of 32. In tests, mostly of metals' grain boundaries, a new search in a cell of about twice the area changed the easiest direction's value by 0.15 eV on average (8% of the mean value), and by over 0.1 eV in 7 of 12, and the other direction's by 0.13 eV on average (6% of the mean value), and by over 0.1 eV in 3 of 11. One ordered boundary or interface at 0 K isn't a real one, which is more disordered and has many routes.", "lab_check": "This sort missed its lab check, of activation energies along wires' interfaces. Differences between liners or caps were off by 0.39 eV, or 128% of their measured size. Real liners and caps are often amorphous, and ours are crystals.", "clean_interface": {"method": "r²SCAN", "surface_cells_of_wire_and_partner": [9, 1], "angle_between_their_shortest_lattice_vectors_deg": 0.0, "wire_strain_percent": 0, "partner_principal_strains_percent": [-0.3, -0.3], "wire_thickness_A": 14.0, "partner_thickness_A": 11.8, "wire_atoms_in_a_full_layer": 9, "wire_atoms_added_at_the_interface": -3, "wires_outer_layers": [{"atoms": 6, "spacing_from_the_partners_first_layer_A": 1.36}], "pairs_across_the_interface": {"Cu-N": {"shortest_A": 2.0, "within_2.44_A": {"pairs_per_nm2": 12.0, "mean_A": 2.01}}, "Cu-Si": {"shortest_A": 2.43, "within_2.92_A": {"pairs_per_nm2": 12.0, "mean_A": 2.51}}}, "work_of_parting_one_layer_within_the_wire_J_m2": 2.68, "found_by": "learned potentials' searches over translations and the number of the wire's atoms, with the lowest forms relaxed in r²SCAN. The orientation and termination were chosen, and the interface was kept sharp."}, "in_the_perfect_crystal": [{"defect": "O on a site", "searched": {"PET-MAD": {"starts": 5, "forms": 1}, "r²SCAN": {"forms": 1}}, "forms": [{"form": "A", "O": {"neighbours_A": {"Cu": [2.0, 2.0, 2.0, 2.0]}, "next_atom_beyond_those_A": 2.66, "Voronoi_volume_A3": 10.8, "from_the_nearest_Cu_site_A": 0.98, "Bader_charge_e": -1.06}, "over_the_lowest_form_eV": {"r²SCAN": 0.0}}], "lowest_form_over_the_lowest_state_of_O_here_eV": {"r²SCAN": 0.28, "PBEsol": 0.25, "RPBE": 0.21}}, {"defect": "O as an interstitial", "searched": {"PET-MAD": {"starts": 23, "forms": 2, "paths": 8}, "r²SCAN": {"forms": 2, "paths": 1}}, "forms": [{"form": "A", "O": {"neighbours_A": {"Cu": [1.96, 1.96, 1.96, 1.97, 1.97, 1.97]}, "next_atom_beyond_those_A": 3.13, "Voronoi_volume_A3": 7.6, "Bader_charge_e": -1.17}, "over_the_lowest_form_eV": {"r²SCAN": 0.0}}, {"form": "B", "O": {"neighbours_A": {"Cu": [1.85, 1.85, 1.85, 1.85]}, "next_atom_beyond_those_A": 2.99, "Voronoi_volume_A3": 9.1, "Bader_charge_e": -1.09}, "over_the_lowest_form_eV": {"r²SCAN": 0.46}}], "lowest_form_over_the_lowest_state_of_O_here_eV": {"r²SCAN": 0.0, "PBEsol": 0.0, "RPBE": 0.0}, "main_hops": [{"hop": 1, "between_forms": ["A", "B"], "atoms_that_move_A": [["O", 1.54]], "O_at_the_top": {"neighbours_A": {"Cu": [1.84, 1.84, 1.85, 2.1]}, "next_atom_beyond_those_A": 2.49, "Voronoi_volume_A3": 8.6, "Bader_charge_e": -1.1}, "top_over_its_two_ends_eV": {"r²SCAN": [0.59, 0.14]}, "top_over_the_lowest_form_eV": {"r²SCAN": 0.59}}], "lowest_route_in_any_direction": {"hops_in_a_repeat": 2, "repeat_A": 2.53, "highest_hop": 1, "migration_barrier_eV": {"r²SCAN": 0.59, "PBEsol": 0.57, "RPBE": 0.47}}}], "at_the_interface": [{"defect": "O on a site", "searched": {"PET-MAD": {"starts": 21, "forms": 6}, "r²SCAN": {"forms": 2}}, "forms": [{"form": "A", "O": {"height_A": -0.72, "neighbours_A": {"Si": [1.62], "Cu": [1.96, 2.05]}, "next_atom_beyond_those_A": 2.62, "Voronoi_volume_A3": 12.7, "from_the_nearest_Cu_site_A": 1.53, "Bader_charge_e": -1.46}, "over_the_lowest_form_eV": {"r²SCAN": 0.0}}, {"form": "B", "O": {"height_A": -0.72, "neighbours_A": {"Si": [1.62], "Cu": [1.96, 2.05]}, "next_atom_beyond_those_A": 2.62, "Voronoi_volume_A3": 11.9, "from_the_nearest_Cu_site_A": 1.32, "Bader_charge_e": -1.46}, "over_the_lowest_form_eV": {"r²SCAN": 0.08}}], "lowest_form_over_the_lowest_state_of_O_here_eV": {"r²SCAN": 0.26, "PBEsol": 0.22, "RPBE": 0.24}}, {"defect": "O as an interstitial", "searched": {"PET-MAD": {"starts": 111, "forms": 18, "paths": 122}, "r²SCAN": {"forms": 3, "paths": 2, "further_tops_looked_at": 14}}, "forms": [{"form": "A", "O": {"height_A": -0.62, "neighbours_A": {"Si": [1.62], "Cu": [1.92, 1.95]}, "next_atom_beyond_those_A": 2.48, "Voronoi_volume_A3": 10.5, "Bader_charge_e": -1.46}, "over_the_lowest_form_eV": {"r²SCAN": 0.0}}, {"form": "B", "O": {"height_A": -1.82, "neighbours_A": {"Cu": [1.85, 1.85, 1.86]}, "next_atom_beyond_those_A": 2.54, "Voronoi_volume_A3": 11.9, "Bader_charge_e": -1.04}, "over_the_lowest_form_eV": {"r²SCAN": 2.05}}, {"form": "C", "O": {"height_A": -1.42, "neighbours_A": {"Cu": [1.99, 1.99, 2.0, 2.04, 2.05, 2.05]}, "next_atom_beyond_those_A": 3.04, "Voronoi_volume_A3": 8.6, "Bader_charge_e": -1.17}, "over_the_lowest_form_eV": {"r²SCAN": 2.21}}], "lowest_form_over_the_lowest_state_of_O_here_eV": {"r²SCAN": 0.0, "PBEsol": 0.0, "RPBE": 0.0}, "main_hops": [{"hop": 1, "between_forms": ["B", "A"], "atoms_that_move_A": [["O", 2.52]], "O_at_the_top": {"height_A": -1.75, "neighbours_A": {"Cu": [1.84, 1.84]}, "next_atom_beyond_those_A": 2.25, "Voronoi_volume_A3": 11.3, "Bader_charge_e": -1.06}, "top_over_its_two_ends_eV": {"r²SCAN": [0.24, 2.29]}, "top_over_the_lowest_form_eV": {"r²SCAN": 2.29}}, {"hop": 2, "between_forms": ["A", "C"], "atoms_that_move_A": [["O", 2.97]], "O_at_the_top": {"height_A": -1.83, "neighbours_A": {"Cu": [1.76, 1.84, 1.89]}, "next_atom_beyond_those_A": 2.08, "Voronoi_volume_A3": 8.9, "Bader_charge_e": -1.13}, "top_over_its_two_ends_eV": {"r²SCAN": [2.97, 0.75]}, "top_over_the_lowest_form_eV": {"r²SCAN": 2.97}}], "lowest_route_along_[-101]": {"hops_in_a_repeat": 4, "repeat_A": {"[-101]": 3.79, "[1-21]": 6.57}, "highest_hop": 2, "migration_barrier_eV": {"r²SCAN": 2.97, "PBEsol": 2.78, "RPBE": 2.62}}, "lowest_route_along_[1-21]": {"hops_in_a_repeat": 4, "repeat_A": {"[-101]": 3.79, "[1-21]": 6.57}, "highest_hop": 2, "migration_barrier_eV": {"r²SCAN": 2.97, "PBEsol": 2.78, "RPBE": 2.62}}}], "result": {"in the perfect crystal": {"carried_in_r²SCAN_by": "O as an interstitial", "activation_energy_eV": {"r²SCAN": 0.59, "PBEsol": 0.57, "RPBE": 0.47}}, "along [-101]": {"carried_in_r²SCAN_by": "O as an interstitial", "activation_energy_eV": {"r²SCAN": 2.97, "PBEsol": 2.78, "RPBE": 2.62}}, "along [1-21]": {"carried_in_r²SCAN_by": "O as an interstitial", "activation_energy_eV": {"r²SCAN": 2.97, "PBEsol": 2.78, "RPBE": 2.62}}, "segregation_energy_eV_negative_if_bound": {"r²SCAN": -2.95, "PBEsol": -2.68, "RPBE": -2.86}, "easiest_top_over_the_lowest_state_in_the_perfect_crystal_eV": {"r²SCAN": 0.02, "PBEsol": 0.1, "RPBE": -0.24}, "easiest_direction_less_the_perfect_crystal_eV": {"r²SCAN": 2.37, "PBEsol": 2.2, "RPBE": 2.16}, "agreement": "The methods agree on the sign. In r²SCAN, PBEsol and RPBE the activation energy is higher along the interface. They span 0.21 eV, or 9% of the largest.", "with_the_segregation_energy_counted": {"about": "That difference plus the segregation energy is the change in the activation energy of the flux of O, while it's dilute and in equilibrium with the perfect crystal. A strongly bound one soon fills its sites, and then gains less.", "easiest_direction_less_the_perfect_crystal_eV": {"r²SCAN": -0.57, "PBEsol": -0.47, "RPBE": -0.7}, "agreement": "The methods agree on the sign. In r²SCAN, PBEsol and RPBE that flux has a lower activation energy along the interface. They span 0.23 eV, or 33% of the largest."}, "log10_rates": {"about": "The common logarithm of (kT/h) exp(−E/kT), per second, with that activation energy as E. The prefactor is assumed, and entropies and correlation are left out, so it may be off by a few powers of ten.", "at_100_C": {"easiest direction": {"r²SCAN": -27.2, "PBEsol": -24.7, "RPBE": -22.5, "spread": 4.7}, "perfect crystal": {"r²SCAN": 4.9, "PBEsol": 5.2, "RPBE": 6.5, "spread": 1.6}}, "at_400_C": {"easiest direction": {"r²SCAN": -9.1, "PBEsol": -7.7, "RPBE": -6.5, "spread": 2.6}, "perfect crystal": {"r²SCAN": 8.7, "PBEsol": 8.9, "RPBE": 9.6, "spread": 0.9}}}}, "structures": {"of": "O as an interstitial, at the interface, relaxed in r²SCAN", "cell_A": [[7.5849, 0.0, 0.0], [-3.7924, 6.5687, 0.0], [0.0, 0.0, 25.8632]], "interface_at_z_A": 12.93, "symbols": "Cu Cu Cu Cu Cu Cu Cu Cu Cu Si Si Si N N N N Si Si Si N N N N Cu Cu Cu Cu Cu Cu Cu Cu Cu Cu Cu Cu Cu Cu Cu Cu Cu Cu Cu Cu Cu Cu Cu Cu Cu Cu Cu Cu Cu Cu Cu Cu Cu Cu Cu Cu Cu Cu Cu Cu Cu Cu Cu Cu Cu Cu Cu Cu Cu Cu Cu Si Si Si N N N N Si Si Si N N N N Si Si Si N N N N Si Si Si N N N N Si Si Si N N N N Si Si Si N N N N O", "lowest_form_A": [[2.53, 3.04, 25.83], [1.3, 5.21, 25.47], [3.7, 0.68, 25.83], [5.16, 2.87, 25.83], [3.75, 5.14, 25.85], [6.37, 0.77, 25.85], [0.07, 2.86, 25.47], [-1.35, 5.09, 25.47], [1.28, 0.68, 25.85], [0.22, 2.67, 22.4], [1.38, 5.42, 22.4], [-1.58, 5.06, 22.4], [0.01, 4.39, 22.44], [6.22, 1.98, 22.35], [2.78, 4.4, 22.35], [2.4, 0.21, 22.35], [3.6, 3.95, 23.8], [2.38, 1.15, 23.8], [5.42, 1.49, 23.8], [3.8, 2.2, 23.8], [-2.41, 4.61, 23.84], [1.02, 2.18, 23.84], [1.41, 6.37, 23.84], [3.82, 2.16, 1.98], [2.52, 4.38, 1.97], [1.28, 6.53, 1.93], [-1.2, 2.19, 1.96], [-2.49, 4.35, 1.94], [0.02, -0.02, 2.0], [1.28, 2.18, 1.94], [0.02, 4.36, 1.66], [-1.25, 6.5, 1.95], [5.11, 1.4, 3.99], [3.83, 3.6, 4.0], [2.56, 5.79, 4.01], [0.04, 1.42, 4.02], [-1.21, 3.61, 3.96], [-2.49, 5.78, 4.01], [2.56, 1.4, 4.0], [1.28, 3.6, 3.98], [0.04, 5.76, 3.95], [0.05, 2.84, 6.06], [-1.2, 5.02, 6.04], [1.31, 0.65, 6.06], [2.57, 2.84, 6.04], [1.31, 5.02, 6.06], [3.85, 0.63, 6.03], [5.12, 2.84, 6.03], [3.84, 5.03, 6.05], [6.37, 0.64, 6.06], [1.33, 2.07, 8.12], [0.07, 4.27, 8.12], [2.6, -0.11, 8.1], [3.87, 2.07, 8.06], [2.6, 4.27, 8.13], [5.12, -0.11, 8.11], [6.38, 2.06, 8.11], [-2.46, 4.27, 8.07], [0.06, -0.13, 8.11], [2.64, 1.33, 10.14], [1.33, 3.51, 10.15], [0.08, 5.69, 10.16], [5.11, 1.32, 10.18], [3.92, 3.51, 10.13], [2.58, 5.68, 10.22], [0.04, 1.29, 10.15], [-1.18, 3.51, 10.11], [-2.43, 5.67, 10.14], [2.77, 2.93, 12.18], [6.28, 0.49, 12.23], [5.21, 2.83, 12.19], [4.01, 4.96, 12.22], [1.28, 0.46, 12.13], [3.86, 0.56, 12.22], [0.16, 2.74, 13.69], [1.35, 5.48, 13.65], [-1.64, 5.12, 13.66], [-0.05, 4.45, 13.57], [6.23, 1.98, 13.66], [2.72, 4.43, 13.66], [2.5, 0.23, 13.68], [3.56, 3.96, 15.09], [2.41, 1.21, 15.09], [5.37, 1.54, 15.09], [3.79, 2.24, 15.03], [-2.44, 4.65, 15.13], [1.01, 2.23, 15.11], [1.39, 6.39, 15.14], [0.19, 2.69, 16.57], [1.38, 5.44, 16.57], [-1.59, 5.11, 16.57], [-0.01, 4.41, 16.55], [6.2, 1.99, 16.56], [2.77, 4.42, 16.57], [2.38, 0.26, 16.56], [3.59, 3.93, 18.01], [2.4, 1.19, 18.01], [5.37, 1.53, 18.01], [3.79, 2.22, 18.0], [-2.42, 4.64, 18.02], [1.0, 2.2, 18.02], [1.4, 6.38, 18.03], [0.2, 2.69, 19.48], [1.38, 5.43, 19.48], [-1.58, 5.08, 19.47], [-0.0, 4.4, 19.48], [6.21, 1.98, 19.46], [2.79, 4.42, 19.46], [2.38, 0.24, 19.46], [3.6, 3.92, 20.91], [2.41, 1.18, 20.91], [5.38, 1.51, 20.91], [3.8, 2.2, 20.93], [-2.4, 4.62, 20.93], [1.01, 2.19, 20.93], [1.41, 6.36, 20.93], [0.94, 2.37, 12.31]], "top_of_the_easiest_route_A": [[2.53, 3.04, 25.83], [1.3, 5.21, 25.47], [3.7, 0.68, 25.83], [5.16, 2.87, 25.83], [3.75, 5.14, 25.85], [6.37, 0.77, 25.85], [0.07, 2.86, 25.47], [-1.35, 5.09, 25.47], [1.28, 0.68, 25.85], [0.22, 2.67, 22.4], [1.38, 5.42, 22.4], [-1.58, 5.06, 22.4], [0.01, 4.39, 22.44], [6.22, 1.98, 22.35], [2.78, 4.4, 22.35], [2.4, 0.21, 22.35], [3.6, 3.95, 23.8], [2.38, 1.15, 23.8], [5.42, 1.49, 23.8], [3.8, 2.2, 23.8], [-2.41, 4.61, 23.84], [1.02, 2.18, 23.84], [1.41, 6.37, 23.84], [3.8, 2.16, 1.96], [2.5, 4.38, 1.95], [1.26, 6.53, 1.92], [-1.22, 2.18, 1.94], [-2.52, 4.35, 1.93], [0.0, -0.02, 1.99], [1.27, 2.18, 1.93], [0.01, 4.35, 1.66], [-1.26, 6.49, 1.93], [5.07, 1.4, 3.97], [3.79, 3.6, 3.98], [2.52, 5.79, 3.99], [0.0, 1.41, 3.99], [-1.25, 3.6, 3.93], [-2.52, 5.77, 3.98], [2.53, 1.39, 3.97], [1.25, 3.6, 3.95], [0.01, 5.76, 3.92], [-0.0, 2.84, 6.0], [-1.27, 5.0, 5.98], [1.25, 0.64, 6.0], [2.52, 2.84, 6.01], [1.26, 5.03, 6.02], [3.8, 0.63, 6.0], [5.06, 2.84, 6.01], [3.79, 5.03, 6.03], [6.32, 0.64, 6.04], [1.25, 2.06, 8.03], [-0.03, 4.26, 8.02], [2.5, -0.17, 7.98], [3.8, 2.09, 8.04], [2.53, 4.3, 8.08], [5.06, -0.1, 8.09], [6.32, 2.07, 8.07], [-2.56, 4.26, 8.07], [-0.0, -0.11, 8.11], [2.61, 1.1, 9.91], [1.15, 3.62, 9.98], [0.01, 5.67, 10.06], [5.05, 1.36, 10.17], [3.78, 3.53, 10.19], [2.5, 5.75, 10.24], [-0.05, 1.33, 10.15], [-1.3, 3.53, 10.08], [-2.54, 5.68, 10.19], [2.5, 3.25, 12.56], [6.28, 0.67, 12.25], [5.19, 3.03, 12.22], [3.99, 5.18, 12.26], [1.15, 0.89, 12.27], [3.86, 0.44, 12.19], [0.21, 2.66, 13.68], [1.32, 5.57, 13.68], [-1.64, 5.05, 13.63], [0.0, 4.4, 13.53], [6.18, 2.08, 13.69], [2.75, 4.6, 13.78], [2.46, 0.2, 13.64], [3.59, 4.0, 15.14], [2.41, 1.18, 15.08], [5.34, 1.59, 15.12], [3.76, 2.27, 15.02], [-2.4, 4.64, 15.15], [1.0, 2.18, 15.15], [1.33, 6.45, 15.18], [0.19, 2.7, 16.59], [1.38, 5.46, 16.6], [-1.57, 5.11, 16.58], [0.01, 4.41, 16.55], [6.18, 2.01, 16.58], [2.79, 4.46, 16.6], [2.4, 0.26, 16.57], [3.6, 3.95, 18.03], [2.41, 1.19, 18.02], [5.37, 1.54, 18.03], [3.79, 2.23, 18.01], [-2.4, 4.64, 18.03], [1.0, 2.2, 18.03], [1.4, 6.39, 18.05], [0.2, 2.69, 19.49], [1.38, 5.44, 19.49], [-1.58, 5.09, 19.48], [0.0, 4.4, 19.48], [6.21, 1.99, 19.48], [2.79, 4.43, 19.48], [2.39, 0.24, 19.46], [3.6, 3.92, 20.92], [2.41, 1.18, 20.92], [5.38, 1.52, 20.92], [3.8, 2.21, 20.94], [-2.4, 4.62, 20.93], [1.01, 2.19, 20.93], [1.4, 6.37, 20.94], [2.02, 2.38, 11.1]]}, "run_times": ["search for forms and paths on the learned potential PET-MAD, 13 runs (108 to 117 atoms): 2 to 764 s each on 8 vCPUs (AMD EPYC, Intel Xeon).", "search for forms and paths on the learned potential PET-MAD (117 atoms): 1,404 s on 16 vCPUs (Intel Xeon).", "r²SCAN relaxations of forms, paths and saddles in the DFT code, 16 runs (108 to 117 atoms): 211 to 2,262 s each on 8 vCPUs (AMD EPYC, Intel Xeon).", "r²SCAN single point, with a search for lower electronic states, in the DFT code, 12 runs (108 to 117 atoms): 30 to 48 s each on one H100.", "PBEsol stresses of the perfect crystal, for its lattice, in the DFT code (1 atoms): 4 s on 16 vCPUs (AMD EPYC).", "PBEsol single point, with a search for lower electronic states, in the DFT code, 7 runs (108 to 117 atoms): 20 to 33 s each on one H100.", "RPBE stresses of the perfect crystal, for its lattice, in the DFT code (1 atoms): 5 s on 16 vCPUs (AMD EPYC).", "RPBE single point, with a search for lower electronic states, in the DFT code, 7 runs (108 to 117 atoms): 19 to 31 s each on one H100.", "r²SCAN single point, with a search for lower electronic states, in the DFT code (108 atoms): 441 s on 16 vCPUs (AMD EPYC).", "PBEsol single point, with a search for lower electronic states, in the DFT code (108 atoms): 281 s on 16 vCPUs (AMD EPYC).", "RPBE single point, with a search for lower electronic states, in the DFT code (108 atoms): 298 s on 16 vCPUs (AMD EPYC)."]}